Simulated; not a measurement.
{"series": "Thermal ALD on Ru(0001) with B2H6", "what_changes": "the metal's precursor", "about": "These values are gathered from the members' own records, and the series may have further members that aren't given here. A pair of members is compared in the methods that have both. The methods disagree on it if two put it in opposite orders, each by more than any stated margin, and it's otherwise too close to tell if one is within that margin. Signs are counted likewise. A percentage is null where the mean size is within the margin. Agreement between methods doesn't show that they're right.", "quantities": [{"quantity": "the lowest temperature at which the film grows, limited or not, in K", "methods_and_checks": ["Our own mean-field simulations of thermal ALD on one face of the film, every 25 °C from 50 to 650 °C, with rate constants from plane-wave DFT: rev-vdW-DF2's structures and vibrations, and each functional's single points. Doses are 10 Pa of the precursor for 2 s and 100 Pa of each co-reactant for 10 s. optB88-vdW is close kin to rev-vdW-DF2, and RPBE has no dispersion, which can give a molecule a false barrier to landing. The model has only the film's own surface and buries free carbon only where a quantity says so, so it can miss the decomposition that ends a real window. It assumes that by-products never return, so that an uphill cycle can run, that a dose of Si or B limits itself, and that just one layer of a compound film can react in a cycle, and mixes freely. It also assumes that H and a co-reactant's own species don't crowd the precursor's, though in DFT's layers they do. Many windows rest on that, so a note gives rev-vdW-DF2's value with shared crowding where it differs. Each cycle has its own list of steps, whose choice can change a carbon-bearing precursor's growth hundreds of times, and decide whether there is any. A full layer can jam, since a step's products need their whole size in it, which can give a false lack of growth. Growth counts as the film's where it's near its composition, the precursor doesn't go on depositing with its residues, and no one foreign solid stays favoured, with over one atom a nm² of its foreign elements on the face, through all the doses (in unlimited growth, the precursor's) of the last cycle, or of most of the last ones where they swing. One usually is after some dose, so a real film may be impure. Growth doesn't count as self-limited where a longer dose of the precursor, or of a co-reactant with Al or Zn, was found to raise the deposit steeply, to several layers. All four functionals put every checked deposition from a halide, a carbonyl or RuO4 too far uphill, by about half of its enthalpy's mean size, so a lack of growth, or etching, may be false even where they agree. This model missed our pass mark against published processes (70% of each outcome right, and temperatures within 50 K, better than guessing their median and 75% in order). So did an earlier version, whose cases guided its changes. It ran at its own doses, on flat faces, and is fitted to no case, but wasn't built blind to any. Growth counted, self-limited or not, at any temperature that the paper tried, unless one foreign solid stayed favoured. The figures are rev-vdW-DF2's. Its new cases are too few for a pass. Of 6 processes that grew the metal, it grew it in 3, but all of those are just old cases with one more dose. In 6 that grew an oxide or a nitride, it grew no metal, but nothing else either. For 7 precursors, its temperatures of decomposition were a mean 219 K from the published ones (42% of the absolute temperature; +162 K with its sign), or 120 K (23%; +40 K) if their carbon can become graphite, against 85 K for guessing their median. Many of the published ones are only upper bounds, and one is disputed. On the old cases, which are no test of the changes, it grew the metal in 19 of the 24 that did (RPBE in 4, and rev-vdW-DF2 in 2 if every adsorbate crowds every other), and wrongly in 3 of the 11 that didn't. It was off by 78 K (16%; +58 K) in 18 lowest reported temperatures of growth, against 47 K for guessing, and by 267 K (50%; +255 K) in 8 of decomposition, or 126 K (24%; +37 K) with graphite, against 86 K. Temperatures outside 50 to 650 °C count as those ends, and without graphite 9 of the 15 precursors didn't decompose below 650 °C. Most of the processes that grew the metal burn the ligands of Ru, Rh or Ir, and none confirms the model's growth from a chloride, or of a silicide or an aluminide. The model also missed our pass mark on published processes for Co, Cu, Ni, Pt, W and four nitrides, with no silicide or aluminide among them. They were listed beforehand, but the model was then changed after runs on closely related cycles, and a few weren't calculated. In rev-vdW-DF2 it grew the metal in 13 of 15 that did (7 if every adsorbate crowds every other, and 4 in RPBE), though two of those were only a Cu precursor's own decomposition. The count stayed at 13 until more of nitrogen's steps were added, which made it 14, but that came after these results had been seen, so the gain is no test. It grew the metal in just 2 of 12 more that had been set aside as poorer tests. It grew a conducting nitride in 2 of 10 that did, and only from 450 °C. Of 28 that gave an oxide, another nitride or nothing, it wrongly grew the conductor in 11 (4 with that crowding), and nothing in 14. With O₂ or O₃ as the only co-reactant, all 12 processes of Co, Cu, Ni and W really gave oxides, but it gave the metal in 7. It was off by a mean 122 K (23% of the absolute temperature; +89 K with its sign) in 11 lowest reported temperatures of growth, most of all on the nitrides, against 79 K for guessing their median. In 11 temperatures of decomposition, many only bounds and none on Cu or Ni, it was off by 264 K (51%; +264 K), or 135 K (26%; +84 K) with graphite, against 66 K. Those figures count as 650 °C the 2 that didn't grow below that, and the 7 that didn't decompose (1 with graphite)."], "members": [{"member": "Ru(Me-amd)2(CO)2", "note": "None up to 923 K in rev-vdW-DF2, r²SCAN+rVV10, optB88-vdW and RPBE. As the precursor lands, a ligand already lets go of much of its hold on the metal, so its binding includes that, and its first barriers aren't those of the whole molecule. Whether a search finds such a form is partly chance, and can make similar precursors' binding differ by over 2 eV. The precursor's carbon has no sink in the model's main runs, so any that stays shuts the face, and limits the growth by assumption. A lack of deposition by the precursor alone, or a window's upper end, is therefore no sign that it's stable. In the other limit, if its carbon can also become graphite with no barrier, which may be too easy, the precursor alone first goes on depositing at 175 °C in rev-vdW-DF2. Only bare C atoms and chains become graphite, so any other fragments can jam the face, and delay that by over 100 K."}, {"member": "Ru(acac)2(CO)2", "note": "None up to 923 K in rev-vdW-DF2, r²SCAN+rVV10, optB88-vdW and RPBE. The precursor's carbon has no sink in the model's main runs, so any that stays shuts the face, and limits the growth by assumption. A lack of deposition by the precursor alone, or a window's upper end, is therefore no sign that it's stable. In the other limit, if its carbon can also become graphite with no barrier, which may be too easy, the precursor alone first goes on depositing at 175 °C in rev-vdW-DF2. Only bare C atoms and chains become graphite, so any other fragments can jam the face, and delay that by over 100 K."}, {"member": "Ru(acac)3", "note": "None up to 923 K in rev-vdW-DF2, r²SCAN+rVV10, optB88-vdW and RPBE. The precursor's carbon has no sink in the model's main runs, so any that stays shuts the face, and limits the growth by assumption. A lack of deposition by the precursor alone, or a window's upper end, is therefore no sign that it's stable. In the other limit, if its carbon can also become graphite with no barrier, which may be too easy, the precursor alone first goes on depositing at 175 °C in rev-vdW-DF2. Only bare C atoms and chains become graphite, so any other fragments can jam the face, and delay that by over 100 K."}, {"member": "Ru(hfac)2(CO)2", "note": "None up to 923 K in rev-vdW-DF2, r²SCAN+rVV10, optB88-vdW and RPBE. The precursor's carbon has no sink in the model's main runs, so any that stays shuts the face, and limits the growth by assumption. A lack of deposition by the precursor alone, or a window's upper end, is therefore no sign that it's stable. In the other limit, if its carbon can also become graphite with no barrier, which may be too easy, the precursor alone still stops up to 650 °C in rev-vdW-DF2. Other residues, or fragments that don't reach bare C, can still shut the face, so that is no sign of stability either."}, {"member": "RuCl4", "note": "Perhaps lower in RPBE. With shared crowding, 573 K. How much of it would form wasn't calculated. The model keeps such atoms on top, for another dose to remove, so a real film may be less pure, or that solid. RuCl3 (which is assumed to be as volatile as RuI3) leaves as fast as its vapour pressure in the model allows at 400 to 575 °C in rev-vdW-DF2; 350 to 600 °C in r²SCAN+rVV10; 425 to 625 °C in optB88-vdW. That rate is an upper bound, and the pressure can be several powers of ten off, so any etching, onset or end of growth there is unsure. Each functional takes free RuCl4 at its own lowest spin, with 0 unpaired electrons in rev-vdW-DF2, but 4 in r²SCAN+rVV10. On the face they all began from rev-vdW-DF2's spin, so one that favours another may bind it too weakly, by up to several tenths of an eV.", "r²SCAN+rVV10": 523.0, "optB88-vdW": 348.0, "RPBE": 323.0}, {"member": "RuF5", "note": "How much of it would form wasn't calculated. The model keeps such atoms on top, for another dose to remove, so a real film may be less pure, or that solid. That rate is an upper bound, and the pressure can be several powers of ten off, so any etching, onset or end of growth there is unsure.", "RPBE": 498.0}, {"member": "RuOF4", "note": "None up to 923 K in rev-vdW-DF2, r²SCAN+rVV10 and optB88-vdW. How much of it would form wasn't calculated. That rate is an upper bound, and the pressure can be several powers of ten off, so any etching, onset or end of growth there is unsure. At 350 °C in rev-vdW-DF2; 150 °C in optB88-vdW the cycles don't settle, but swing, and their mean is given. Such swings need the model's uniform layer, and may not be real.", "RPBE": 598.0}, {"member": "[RuCl2(CO)3]2", "note": "With shared crowding, 623 K. The cycles already deposit from 323 K in rev-vdW-DF2 (solid RuB), 348 K in r²SCAN+rVV10 (solid RuB), 323 K in optB88-vdW (solid RuB) and 323 K in RPBE (solid RuB), and only the favouring of that solid keeps this from counting. How much of it would form wasn't calculated. The precursor's carbon has no sink in the model's main runs, so any that stays shuts the face, and limits the growth by assumption. A lack of deposition by the precursor alone, or a window's upper end, is therefore no sign that it's stable. In the other limit, if its carbon can also become graphite with no barrier, which may be too easy, the precursor alone first goes on depositing at 300 °C in rev-vdW-DF2. Only bare C atoms and chains become graphite, so any other fragments can jam the face, and delay that by over 100 K. RuCl3 (which is assumed to be as volatile as RuI3) leaves as fast as its vapour pressure in the model allows at 425 to 475 °C in rev-vdW-DF2; 375 to 550 °C in r²SCAN+rVV10; 425 to 525 °C in optB88-vdW. That rate is an upper bound, and the pressure can be several powers of ten off, so any etching, onset or end of growth there is unsure. At 125 to 325 °C in rev-vdW-DF2; 175 to 375 °C in r²SCAN+rVV10; 125 to 325 °C in optB88-vdW; 75 to 375 °C in RPBE growth counts as unlimited only because it's over 30 atoms a nm². It may be saturated, since one layer of Si or B can reduce about 40.", "rev-vdW-DF2": 398.0, "RPBE": 348.0}]}, {"quantity": "the lowest temperature at which the precursor by itself goes on depositing its metal, or a carbide, nitride, oxide or phosphide of it, in K", "methods_and_checks": ["Our own mean-field simulations of thermal ALD on one face of the film, every 25 °C from 50 to 650 °C, with rate constants from plane-wave DFT: rev-vdW-DF2's structures and vibrations, and each functional's single points. Doses are 10 Pa of the precursor for 2 s and 100 Pa of each co-reactant for 10 s. optB88-vdW is close kin to rev-vdW-DF2, and RPBE has no dispersion, which can give a molecule a false barrier to landing. The model has only the film's own surface and buries free carbon only where a quantity says so, so it can miss the decomposition that ends a real window. It assumes that by-products never return, so that an uphill cycle can run, that a dose of Si or B limits itself, and that just one layer of a compound film can react in a cycle, and mixes freely. It also assumes that H and a co-reactant's own species don't crowd the precursor's, though in DFT's layers they do. Many windows rest on that, so a note gives rev-vdW-DF2's value with shared crowding where it differs. Each cycle has its own list of steps, whose choice can change a carbon-bearing precursor's growth hundreds of times, and decide whether there is any. A full layer can jam, since a step's products need their whole size in it, which can give a false lack of growth. Growth counts as the film's where it's near its composition, the precursor doesn't go on depositing with its residues, and no one foreign solid stays favoured, with over one atom a nm² of its foreign elements on the face, through all the doses (in unlimited growth, the precursor's) of the last cycle, or of most of the last ones where they swing. One usually is after some dose, so a real film may be impure. Growth doesn't count as self-limited where a longer dose of the precursor, or of a co-reactant with Al or Zn, was found to raise the deposit steeply, to several layers. All four functionals put every checked deposition from a halide, a carbonyl or RuO4 too far uphill, by about half of its enthalpy's mean size, so a lack of growth, or etching, may be false even where they agree. This model missed our pass mark against published processes (70% of each outcome right, and temperatures within 50 K, better than guessing their median and 75% in order). So did an earlier version, whose cases guided its changes. It ran at its own doses, on flat faces, and is fitted to no case, but wasn't built blind to any. Growth counted, self-limited or not, at any temperature that the paper tried, unless one foreign solid stayed favoured. The figures are rev-vdW-DF2's. Its new cases are too few for a pass. Of 6 processes that grew the metal, it grew it in 3, but all of those are just old cases with one more dose. In 6 that grew an oxide or a nitride, it grew no metal, but nothing else either. For 7 precursors, its temperatures of decomposition were a mean 219 K from the published ones (42% of the absolute temperature; +162 K with its sign), or 120 K (23%; +40 K) if their carbon can become graphite, against 85 K for guessing their median. Many of the published ones are only upper bounds, and one is disputed. On the old cases, which are no test of the changes, it grew the metal in 19 of the 24 that did (RPBE in 4, and rev-vdW-DF2 in 2 if every adsorbate crowds every other), and wrongly in 3 of the 11 that didn't. It was off by 78 K (16%; +58 K) in 18 lowest reported temperatures of growth, against 47 K for guessing, and by 267 K (50%; +255 K) in 8 of decomposition, or 126 K (24%; +37 K) with graphite, against 86 K. Temperatures outside 50 to 650 °C count as those ends, and without graphite 9 of the 15 precursors didn't decompose below 650 °C. Most of the processes that grew the metal burn the ligands of Ru, Rh or Ir, and none confirms the model's growth from a chloride, or of a silicide or an aluminide. The model also missed our pass mark on published processes for Co, Cu, Ni, Pt, W and four nitrides, with no silicide or aluminide among them. They were listed beforehand, but the model was then changed after runs on closely related cycles, and a few weren't calculated. In rev-vdW-DF2 it grew the metal in 13 of 15 that did (7 if every adsorbate crowds every other, and 4 in RPBE), though two of those were only a Cu precursor's own decomposition. The count stayed at 13 until more of nitrogen's steps were added, which made it 14, but that came after these results had been seen, so the gain is no test. It grew the metal in just 2 of 12 more that had been set aside as poorer tests. It grew a conducting nitride in 2 of 10 that did, and only from 450 °C. Of 28 that gave an oxide, another nitride or nothing, it wrongly grew the conductor in 11 (4 with that crowding), and nothing in 14. With O₂ or O₃ as the only co-reactant, all 12 processes of Co, Cu, Ni and W really gave oxides, but it gave the metal in 7. It was off by a mean 122 K (23% of the absolute temperature; +89 K with its sign) in 11 lowest reported temperatures of growth, most of all on the nitrides, against 79 K for guessing their median. In 11 temperatures of decomposition, many only bounds and none on Cu or Ni, it was off by 264 K (51%; +264 K), or 135 K (26%; +84 K) with graphite, against 66 K. Those figures count as 650 °C the 2 that didn't grow below that, and the 7 that didn't decompose (1 with graphite)."], "members": [{"member": "Ru(Me-amd)2(CO)2", "note": "No temperature can be given in rev-vdW-DF2, r²SCAN+rVV10, optB88-vdW and RPBE. As the precursor lands, a ligand already lets go of much of its hold on the metal, so its binding includes that, and its first barriers aren't those of the whole molecule. Whether a search finds such a form is partly chance, and can make similar precursors' binding differ by over 2 eV. The precursor's carbon has no sink in the model's main runs, so any that stays shuts the face, and limits the growth by assumption. A lack of deposition by the precursor alone, or a window's upper end, is therefore no sign that it's stable. In the other limit, if its carbon can also become graphite with no barrier, which may be too easy, the precursor alone first goes on depositing at 175 °C in rev-vdW-DF2. Only bare C atoms and chains become graphite, so any other fragments can jam the face, and delay that by over 100 K."}, {"member": "Ru(acac)2(CO)2", "note": "No temperature can be given in rev-vdW-DF2, r²SCAN+rVV10, optB88-vdW and RPBE. The precursor's carbon has no sink in the model's main runs, so any that stays shuts the face, and limits the growth by assumption. A lack of deposition by the precursor alone, or a window's upper end, is therefore no sign that it's stable. In the other limit, if its carbon can also become graphite with no barrier, which may be too easy, the precursor alone first goes on depositing at 175 °C in rev-vdW-DF2. Only bare C atoms and chains become graphite, so any other fragments can jam the face, and delay that by over 100 K."}, {"member": "Ru(acac)3", "note": "No temperature can be given in rev-vdW-DF2, r²SCAN+rVV10, optB88-vdW and RPBE. The precursor's carbon has no sink in the model's main runs, so any that stays shuts the face, and limits the growth by assumption. A lack of deposition by the precursor alone, or a window's upper end, is therefore no sign that it's stable. In the other limit, if its carbon can also become graphite with no barrier, which may be too easy, the precursor alone first goes on depositing at 175 °C in rev-vdW-DF2. Only bare C atoms and chains become graphite, so any other fragments can jam the face, and delay that by over 100 K."}, {"member": "Ru(hfac)2(CO)2", "note": "No temperature can be given in rev-vdW-DF2, r²SCAN+rVV10, optB88-vdW and RPBE. The precursor's carbon has no sink in the model's main runs, so any that stays shuts the face, and limits the growth by assumption. A lack of deposition by the precursor alone, or a window's upper end, is therefore no sign that it's stable. In the other limit, if its carbon can also become graphite with no barrier, which may be too easy, the precursor alone still stops up to 650 °C in rev-vdW-DF2. Other residues, or fragments that don't reach bare C, can still shut the face, so that is no sign of stability either."}, {"member": "RuCl4", "note": "RuCl3 (which is assumed to be as volatile as RuI3) leaves as fast as its vapour pressure in the model allows at 400 to 575 °C in rev-vdW-DF2; 350 to 600 °C in r²SCAN+rVV10; 425 to 625 °C in optB88-vdW. That rate is an upper bound, and the pressure can be several powers of ten off, so any etching, onset or end of growth there is unsure. Each functional takes free RuCl4 at its own lowest spin, with 0 unpaired electrons in rev-vdW-DF2, but 4 in r²SCAN+rVV10. On the face they all began from rev-vdW-DF2's spin, so one that favours another may bind it too weakly, by up to several tenths of an eV.", "rev-vdW-DF2": 498.0, "r²SCAN+rVV10": 573.0, "optB88-vdW": 498.0, "RPBE": 698.0}, {"member": "RuF5", "note": "None up to 923 K in rev-vdW-DF2, r²SCAN+rVV10, optB88-vdW and RPBE. RuF4 (which is assumed to be as volatile as RhF4) leaves as fast as its vapour pressure in the model allows at 150 °C in optB88-vdW. That rate is an upper bound, and the pressure can be several powers of ten off, so any etching, onset or end of growth there is unsure."}, {"member": "RuOF4", "note": "None up to 923 K in rev-vdW-DF2, r²SCAN+rVV10, optB88-vdW and RPBE. RuF4 (which is assumed to be as volatile as RhF4) leaves as fast as its vapour pressure in the model allows at 100 °C in rev-vdW-DF2; 175 °C in r²SCAN+rVV10. That rate is an upper bound, and the pressure can be several powers of ten off, so any etching, onset or end of growth there is unsure."}, {"member": "[RuCl2(CO)3]2", "note": "The precursor's carbon has no sink in the model's main runs, so any that stays shuts the face, and limits the growth by assumption. A lack of deposition by the precursor alone, or a window's upper end, is therefore no sign that it's stable. In the other limit, if its carbon can also become graphite with no barrier, which may be too easy, the precursor alone first goes on depositing at 300 °C in rev-vdW-DF2. Only bare C atoms and chains become graphite, so any other fragments can jam the face, and delay that by over 100 K. RuCl3 (which is assumed to be as volatile as RuI3) leaves as fast as its vapour pressure in the model allows at 425 to 475 °C in rev-vdW-DF2; 375 to 550 °C in r²SCAN+rVV10; 425 to 525 °C in optB88-vdW. That rate is an upper bound, and the pressure can be several powers of ten off, so any etching, onset or end of growth there is unsure.", "rev-vdW-DF2": 573.0, "r²SCAN+rVV10": 623.0, "optB88-vdW": 598.0, "RPBE": 623.0}], "agreement": {"margin": 25.0, "all methods but RPBE": {"on_each_member's_sign": {"agree": 2, "disagree": 0}, "on_each_pair's_order": {"agree": 1, "disagree": 0}}, "all methods": {"on_each_member's_sign": {"agree": 2, "disagree": 0}, "on_each_pair's_order": {"agree": 0, "disagree": 1}}, "r²SCAN+rVV10 against rev-vdW-DF2": {"on_each_member's_sign": {"agree": 2, "disagree": 0}, "on_each_pair's_order": {"agree": 1, "disagree": 0}, "mean_difference": 62.5, "mean_absolute_difference_as_percent_of_the_mean_size": 11.7, "mean_absolute_difference_in_changes_between_members_as_percent_of_their_mean_size": 33.3}, "optB88-vdW against rev-vdW-DF2": {"on_each_member's_sign": {"agree": 2, "disagree": 0}, "on_each_pair's_order": {"agree": 1, "disagree": 0}, "mean_difference": 12.5, "mean_absolute_difference_as_percent_of_the_mean_size": 2.3, "mean_absolute_difference_in_changes_between_members_as_percent_of_their_mean_size": 33.3}, "RPBE against rev-vdW-DF2": {"on_each_member's_sign": {"agree": 2, "disagree": 0}, "on_each_pair's_order": {"agree": 0, "disagree": 1}, "mean_difference": 125.0, "mean_absolute_difference_as_percent_of_the_mean_size": 23.3}}}, {"quantity": "the lowest temperature at which one dose of the precursor by itself leaves a C atom a nm² in broken ligands, in K", "methods_and_checks": ["Our own mean-field simulations of thermal ALD on one face of the film, every 25 °C from 50 to 650 °C, with rate constants from plane-wave DFT: rev-vdW-DF2's structures and vibrations, and each functional's single points. Doses are 10 Pa of the precursor for 2 s and 100 Pa of each co-reactant for 10 s. optB88-vdW is close kin to rev-vdW-DF2, and RPBE has no dispersion, which can give a molecule a false barrier to landing. The model has only the film's own surface and buries free carbon only where a quantity says so, so it can miss the decomposition that ends a real window. It assumes that by-products never return, so that an uphill cycle can run, that a dose of Si or B limits itself, and that just one layer of a compound film can react in a cycle, and mixes freely. It also assumes that H and a co-reactant's own species don't crowd the precursor's, though in DFT's layers they do. Many windows rest on that, so a note gives rev-vdW-DF2's value with shared crowding where it differs. Each cycle has its own list of steps, whose choice can change a carbon-bearing precursor's growth hundreds of times, and decide whether there is any. A full layer can jam, since a step's products need their whole size in it, which can give a false lack of growth. Growth counts as the film's where it's near its composition, the precursor doesn't go on depositing with its residues, and no one foreign solid stays favoured, with over one atom a nm² of its foreign elements on the face, through all the doses (in unlimited growth, the precursor's) of the last cycle, or of most of the last ones where they swing. One usually is after some dose, so a real film may be impure. Growth doesn't count as self-limited where a longer dose of the precursor, or of a co-reactant with Al or Zn, was found to raise the deposit steeply, to several layers. All four functionals put every checked deposition from a halide, a carbonyl or RuO4 too far uphill, by about half of its enthalpy's mean size, so a lack of growth, or etching, may be false even where they agree. This model missed our pass mark against published processes (70% of each outcome right, and temperatures within 50 K, better than guessing their median and 75% in order). So did an earlier version, whose cases guided its changes. It ran at its own doses, on flat faces, and is fitted to no case, but wasn't built blind to any. Growth counted, self-limited or not, at any temperature that the paper tried, unless one foreign solid stayed favoured. The figures are rev-vdW-DF2's. Its new cases are too few for a pass. Of 6 processes that grew the metal, it grew it in 3, but all of those are just old cases with one more dose. In 6 that grew an oxide or a nitride, it grew no metal, but nothing else either. For 7 precursors, its temperatures of decomposition were a mean 219 K from the published ones (42% of the absolute temperature; +162 K with its sign), or 120 K (23%; +40 K) if their carbon can become graphite, against 85 K for guessing their median. Many of the published ones are only upper bounds, and one is disputed. On the old cases, which are no test of the changes, it grew the metal in 19 of the 24 that did (RPBE in 4, and rev-vdW-DF2 in 2 if every adsorbate crowds every other), and wrongly in 3 of the 11 that didn't. It was off by 78 K (16%; +58 K) in 18 lowest reported temperatures of growth, against 47 K for guessing, and by 267 K (50%; +255 K) in 8 of decomposition, or 126 K (24%; +37 K) with graphite, against 86 K. Temperatures outside 50 to 650 °C count as those ends, and without graphite 9 of the 15 precursors didn't decompose below 650 °C. Most of the processes that grew the metal burn the ligands of Ru, Rh or Ir, and none confirms the model's growth from a chloride, or of a silicide or an aluminide. The model also missed our pass mark on published processes for Co, Cu, Ni, Pt, W and four nitrides, with no silicide or aluminide among them. They were listed beforehand, but the model was then changed after runs on closely related cycles, and a few weren't calculated. In rev-vdW-DF2 it grew the metal in 13 of 15 that did (7 if every adsorbate crowds every other, and 4 in RPBE), though two of those were only a Cu precursor's own decomposition. The count stayed at 13 until more of nitrogen's steps were added, which made it 14, but that came after these results had been seen, so the gain is no test. It grew the metal in just 2 of 12 more that had been set aside as poorer tests. It grew a conducting nitride in 2 of 10 that did, and only from 450 °C. Of 28 that gave an oxide, another nitride or nothing, it wrongly grew the conductor in 11 (4 with that crowding), and nothing in 14. With O₂ or O₃ as the only co-reactant, all 12 processes of Co, Cu, Ni and W really gave oxides, but it gave the metal in 7. It was off by a mean 122 K (23% of the absolute temperature; +89 K with its sign) in 11 lowest reported temperatures of growth, most of all on the nitrides, against 79 K for guessing their median. In 11 temperatures of decomposition, many only bounds and none on Cu or Ni, it was off by 264 K (51%; +264 K), or 135 K (26%; +84 K) with graphite, against 66 K. Those figures count as 650 °C the 2 that didn't grow below that, and the 7 that didn't decompose (1 with graphite)."], "members": [{"member": "Ru(Me-amd)2(CO)2", "note": "Perhaps lower in rev-vdW-DF2, r²SCAN+rVV10, optB88-vdW and RPBE. As the precursor lands, a ligand already lets go of much of its hold on the metal, so its binding includes that, and its first barriers aren't those of the whole molecule. Whether a search finds such a form is partly chance, and can make similar precursors' binding differ by over 2 eV. The precursor's carbon has no sink in the model's main runs, so any that stays shuts the face, and limits the growth by assumption. A lack of deposition by the precursor alone, or a window's upper end, is therefore no sign that it's stable. In the other limit, if its carbon can also become graphite with no barrier, which may be too easy, the precursor alone first goes on depositing at 175 °C in rev-vdW-DF2. Only bare C atoms and chains become graphite, so any other fragments can jam the face, and delay that by over 100 K.", "rev-vdW-DF2": 323.0, "r²SCAN+rVV10": 323.0, "optB88-vdW": 323.0, "RPBE": 323.0}, {"member": "Ru(acac)2(CO)2", "note": "None up to 923 K in RPBE. Perhaps lower in rev-vdW-DF2, r²SCAN+rVV10 and optB88-vdW. The precursor's carbon has no sink in the model's main runs, so any that stays shuts the face, and limits the growth by assumption. A lack of deposition by the precursor alone, or a window's upper end, is therefore no sign that it's stable. In the other limit, if its carbon can also become graphite with no barrier, which may be too easy, the precursor alone first goes on depositing at 175 °C in rev-vdW-DF2. Only bare C atoms and chains become graphite, so any other fragments can jam the face, and delay that by over 100 K.", "rev-vdW-DF2": 323.0, "r²SCAN+rVV10": 323.0, "optB88-vdW": 323.0}, {"member": "Ru(acac)3", "note": "None up to 923 K in RPBE. Perhaps lower in rev-vdW-DF2, r²SCAN+rVV10 and optB88-vdW. The precursor's carbon has no sink in the model's main runs, so any that stays shuts the face, and limits the growth by assumption. A lack of deposition by the precursor alone, or a window's upper end, is therefore no sign that it's stable. In the other limit, if its carbon can also become graphite with no barrier, which may be too easy, the precursor alone first goes on depositing at 175 °C in rev-vdW-DF2. Only bare C atoms and chains become graphite, so any other fragments can jam the face, and delay that by over 100 K.", "rev-vdW-DF2": 323.0, "r²SCAN+rVV10": 323.0, "optB88-vdW": 323.0}, {"member": "Ru(hfac)2(CO)2", "note": "None up to 923 K in RPBE. Perhaps lower in optB88-vdW. The precursor's carbon has no sink in the model's main runs, so any that stays shuts the face, and limits the growth by assumption. A lack of deposition by the precursor alone, or a window's upper end, is therefore no sign that it's stable. In the other limit, if its carbon can also become graphite with no barrier, which may be too easy, the precursor alone still stops up to 650 °C in rev-vdW-DF2. Other residues, or fragments that don't reach bare C, can still shut the face, so that is no sign of stability either.", "rev-vdW-DF2": 348.0, "optB88-vdW": 323.0}, {"member": "[RuCl2(CO)3]2", "note": "None up to 923 K in rev-vdW-DF2, r²SCAN+rVV10, optB88-vdW and RPBE. The precursor's carbon has no sink in the model's main runs, so any that stays shuts the face, and limits the growth by assumption. A lack of deposition by the precursor alone, or a window's upper end, is therefore no sign that it's stable. In the other limit, if its carbon can also become graphite with no barrier, which may be too easy, the precursor alone first goes on depositing at 300 °C in rev-vdW-DF2. Only bare C atoms and chains become graphite, so any other fragments can jam the face, and delay that by over 100 K. RuCl3 (which is assumed to be as volatile as RuI3) leaves as fast as its vapour pressure in the model allows at 425 to 475 °C in rev-vdW-DF2; 375 to 550 °C in r²SCAN+rVV10; 425 to 525 °C in optB88-vdW. That rate is an upper bound, and the pressure can be several powers of ten off, so any etching, onset or end of growth there is unsure."}]}, {"quantity": "the lowest temperature at which the precursor by itself goes on depositing if its carbon can also become graphite with no barrier, in K", "methods_and_checks": ["Our own mean-field simulations of thermal ALD on one face of the film, every 25 °C from 50 to 650 °C, with rate constants from plane-wave DFT: rev-vdW-DF2's structures and vibrations, and each functional's single points. Doses are 10 Pa of the precursor for 2 s and 100 Pa of each co-reactant for 10 s. optB88-vdW is close kin to rev-vdW-DF2, and RPBE has no dispersion, which can give a molecule a false barrier to landing. The model has only the film's own surface and buries free carbon only where a quantity says so, so it can miss the decomposition that ends a real window. It assumes that by-products never return, so that an uphill cycle can run, that a dose of Si or B limits itself, and that just one layer of a compound film can react in a cycle, and mixes freely. It also assumes that H and a co-reactant's own species don't crowd the precursor's, though in DFT's layers they do. Many windows rest on that, so a note gives rev-vdW-DF2's value with shared crowding where it differs. Each cycle has its own list of steps, whose choice can change a carbon-bearing precursor's growth hundreds of times, and decide whether there is any. A full layer can jam, since a step's products need their whole size in it, which can give a false lack of growth. Growth counts as the film's where it's near its composition, the precursor doesn't go on depositing with its residues, and no one foreign solid stays favoured, with over one atom a nm² of its foreign elements on the face, through all the doses (in unlimited growth, the precursor's) of the last cycle, or of most of the last ones where they swing. One usually is after some dose, so a real film may be impure. Growth doesn't count as self-limited where a longer dose of the precursor, or of a co-reactant with Al or Zn, was found to raise the deposit steeply, to several layers. All four functionals put every checked deposition from a halide, a carbonyl or RuO4 too far uphill, by about half of its enthalpy's mean size, so a lack of growth, or etching, may be false even where they agree. This model missed our pass mark against published processes (70% of each outcome right, and temperatures within 50 K, better than guessing their median and 75% in order). So did an earlier version, whose cases guided its changes. It ran at its own doses, on flat faces, and is fitted to no case, but wasn't built blind to any. Growth counted, self-limited or not, at any temperature that the paper tried, unless one foreign solid stayed favoured. The figures are rev-vdW-DF2's. Its new cases are too few for a pass. Of 6 processes that grew the metal, it grew it in 3, but all of those are just old cases with one more dose. In 6 that grew an oxide or a nitride, it grew no metal, but nothing else either. For 7 precursors, its temperatures of decomposition were a mean 219 K from the published ones (42% of the absolute temperature; +162 K with its sign), or 120 K (23%; +40 K) if their carbon can become graphite, against 85 K for guessing their median. Many of the published ones are only upper bounds, and one is disputed. On the old cases, which are no test of the changes, it grew the metal in 19 of the 24 that did (RPBE in 4, and rev-vdW-DF2 in 2 if every adsorbate crowds every other), and wrongly in 3 of the 11 that didn't. It was off by 78 K (16%; +58 K) in 18 lowest reported temperatures of growth, against 47 K for guessing, and by 267 K (50%; +255 K) in 8 of decomposition, or 126 K (24%; +37 K) with graphite, against 86 K. Temperatures outside 50 to 650 °C count as those ends, and without graphite 9 of the 15 precursors didn't decompose below 650 °C. Most of the processes that grew the metal burn the ligands of Ru, Rh or Ir, and none confirms the model's growth from a chloride, or of a silicide or an aluminide. The model also missed our pass mark on published processes for Co, Cu, Ni, Pt, W and four nitrides, with no silicide or aluminide among them. They were listed beforehand, but the model was then changed after runs on closely related cycles, and a few weren't calculated. In rev-vdW-DF2 it grew the metal in 13 of 15 that did (7 if every adsorbate crowds every other, and 4 in RPBE), though two of those were only a Cu precursor's own decomposition. The count stayed at 13 until more of nitrogen's steps were added, which made it 14, but that came after these results had been seen, so the gain is no test. It grew the metal in just 2 of 12 more that had been set aside as poorer tests. It grew a conducting nitride in 2 of 10 that did, and only from 450 °C. Of 28 that gave an oxide, another nitride or nothing, it wrongly grew the conductor in 11 (4 with that crowding), and nothing in 14. With O₂ or O₃ as the only co-reactant, all 12 processes of Co, Cu, Ni and W really gave oxides, but it gave the metal in 7. It was off by a mean 122 K (23% of the absolute temperature; +89 K with its sign) in 11 lowest reported temperatures of growth, most of all on the nitrides, against 79 K for guessing their median. In 11 temperatures of decomposition, many only bounds and none on Cu or Ni, it was off by 264 K (51%; +264 K), or 135 K (26%; +84 K) with graphite, against 66 K. Those figures count as 650 °C the 2 that didn't grow below that, and the 7 that didn't decompose (1 with graphite)."], "members": [{"member": "Ru(Me-amd)2(CO)2", "note": "No temperature can be given in RPBE. As the precursor lands, a ligand already lets go of much of its hold on the metal, so its binding includes that, and its first barriers aren't those of the whole molecule. Whether a search finds such a form is partly chance, and can make similar precursors' binding differ by over 2 eV. The precursor's carbon has no sink in the model's main runs, so any that stays shuts the face, and limits the growth by assumption. A lack of deposition by the precursor alone, or a window's upper end, is therefore no sign that it's stable. In the other limit, if its carbon can also become graphite with no barrier, which may be too easy, the precursor alone first goes on depositing at 175 °C in rev-vdW-DF2. Only bare C atoms and chains become graphite, so any other fragments can jam the face, and delay that by over 100 K.", "r²SCAN+rVV10": 473.0}, {"member": "Ru(acac)2(CO)2", "note": "No temperature can be given in RPBE. The precursor's carbon has no sink in the model's main runs, so any that stays shuts the face, and limits the growth by assumption. A lack of deposition by the precursor alone, or a window's upper end, is therefore no sign that it's stable. In the other limit, if its carbon can also become graphite with no barrier, which may be too easy, the precursor alone first goes on depositing at 175 °C in rev-vdW-DF2. Only bare C atoms and chains become graphite, so any other fragments can jam the face, and delay that by over 100 K.", "r²SCAN+rVV10": 473.0}, {"member": "Ru(acac)3", "note": "No temperature can be given in RPBE. The precursor's carbon has no sink in the model's main runs, so any that stays shuts the face, and limits the growth by assumption. A lack of deposition by the precursor alone, or a window's upper end, is therefore no sign that it's stable. In the other limit, if its carbon can also become graphite with no barrier, which may be too easy, the precursor alone first goes on depositing at 175 °C in rev-vdW-DF2. Only bare C atoms and chains become graphite, so any other fragments can jam the face, and delay that by over 100 K.", "r²SCAN+rVV10": 498.0}, {"member": "Ru(hfac)2(CO)2", "note": "No temperature can be given in rev-vdW-DF2, r²SCAN+rVV10, optB88-vdW and RPBE. The precursor's carbon has no sink in the model's main runs, so any that stays shuts the face, and limits the growth by assumption. A lack of deposition by the precursor alone, or a window's upper end, is therefore no sign that it's stable. In the other limit, if its carbon can also become graphite with no barrier, which may be too easy, the precursor alone still stops up to 650 °C in rev-vdW-DF2. Other residues, or fragments that don't reach bare C, can still shut the face, so that is no sign of stability either."}, {"member": "[RuCl2(CO)3]2", "note": "The precursor's carbon has no sink in the model's main runs, so any that stays shuts the face, and limits the growth by assumption. A lack of deposition by the precursor alone, or a window's upper end, is therefore no sign that it's stable. In the other limit, if its carbon can also become graphite with no barrier, which may be too easy, the precursor alone first goes on depositing at 300 °C in rev-vdW-DF2. Only bare C atoms and chains become graphite, so any other fragments can jam the face, and delay that by over 100 K. RuCl3 (which is assumed to be as volatile as RuI3) leaves as fast as its vapour pressure in the model allows at 425 to 475 °C in rev-vdW-DF2; 375 to 550 °C in r²SCAN+rVV10; 425 to 525 °C in optB88-vdW. That rate is an upper bound, and the pressure can be several powers of ten off, so any etching, onset or end of growth there is unsure.", "rev-vdW-DF2": 573.0, "r²SCAN+rVV10": 623.0, "optB88-vdW": 598.0, "RPBE": 623.0}]}, {"quantity": "the width of the film's window of self-limited growth up to 400 °C, in K (25 for each temperature in it)", "methods_and_checks": ["Our own mean-field simulations of thermal ALD on one face of the film, every 25 °C from 50 to 650 °C, with rate constants from plane-wave DFT: rev-vdW-DF2's structures and vibrations, and each functional's single points. Doses are 10 Pa of the precursor for 2 s and 100 Pa of each co-reactant for 10 s. optB88-vdW is close kin to rev-vdW-DF2, and RPBE has no dispersion, which can give a molecule a false barrier to landing. The model has only the film's own surface and buries free carbon only where a quantity says so, so it can miss the decomposition that ends a real window. It assumes that by-products never return, so that an uphill cycle can run, that a dose of Si or B limits itself, and that just one layer of a compound film can react in a cycle, and mixes freely. It also assumes that H and a co-reactant's own species don't crowd the precursor's, though in DFT's layers they do. Many windows rest on that, so a note gives rev-vdW-DF2's value with shared crowding where it differs. Each cycle has its own list of steps, whose choice can change a carbon-bearing precursor's growth hundreds of times, and decide whether there is any. A full layer can jam, since a step's products need their whole size in it, which can give a false lack of growth. Growth counts as the film's where it's near its composition, the precursor doesn't go on depositing with its residues, and no one foreign solid stays favoured, with over one atom a nm² of its foreign elements on the face, through all the doses (in unlimited growth, the precursor's) of the last cycle, or of most of the last ones where they swing. One usually is after some dose, so a real film may be impure. Growth doesn't count as self-limited where a longer dose of the precursor, or of a co-reactant with Al or Zn, was found to raise the deposit steeply, to several layers. All four functionals put every checked deposition from a halide, a carbonyl or RuO4 too far uphill, by about half of its enthalpy's mean size, so a lack of growth, or etching, may be false even where they agree. This model missed our pass mark against published processes (70% of each outcome right, and temperatures within 50 K, better than guessing their median and 75% in order). So did an earlier version, whose cases guided its changes. It ran at its own doses, on flat faces, and is fitted to no case, but wasn't built blind to any. Growth counted, self-limited or not, at any temperature that the paper tried, unless one foreign solid stayed favoured. The figures are rev-vdW-DF2's. Its new cases are too few for a pass. Of 6 processes that grew the metal, it grew it in 3, but all of those are just old cases with one more dose. In 6 that grew an oxide or a nitride, it grew no metal, but nothing else either. For 7 precursors, its temperatures of decomposition were a mean 219 K from the published ones (42% of the absolute temperature; +162 K with its sign), or 120 K (23%; +40 K) if their carbon can become graphite, against 85 K for guessing their median. Many of the published ones are only upper bounds, and one is disputed. On the old cases, which are no test of the changes, it grew the metal in 19 of the 24 that did (RPBE in 4, and rev-vdW-DF2 in 2 if every adsorbate crowds every other), and wrongly in 3 of the 11 that didn't. It was off by 78 K (16%; +58 K) in 18 lowest reported temperatures of growth, against 47 K for guessing, and by 267 K (50%; +255 K) in 8 of decomposition, or 126 K (24%; +37 K) with graphite, against 86 K. Temperatures outside 50 to 650 °C count as those ends, and without graphite 9 of the 15 precursors didn't decompose below 650 °C. Most of the processes that grew the metal burn the ligands of Ru, Rh or Ir, and none confirms the model's growth from a chloride, or of a silicide or an aluminide. The model also missed our pass mark on published processes for Co, Cu, Ni, Pt, W and four nitrides, with no silicide or aluminide among them. They were listed beforehand, but the model was then changed after runs on closely related cycles, and a few weren't calculated. In rev-vdW-DF2 it grew the metal in 13 of 15 that did (7 if every adsorbate crowds every other, and 4 in RPBE), though two of those were only a Cu precursor's own decomposition. The count stayed at 13 until more of nitrogen's steps were added, which made it 14, but that came after these results had been seen, so the gain is no test. It grew the metal in just 2 of 12 more that had been set aside as poorer tests. It grew a conducting nitride in 2 of 10 that did, and only from 450 °C. Of 28 that gave an oxide, another nitride or nothing, it wrongly grew the conductor in 11 (4 with that crowding), and nothing in 14. With O₂ or O₃ as the only co-reactant, all 12 processes of Co, Cu, Ni and W really gave oxides, but it gave the metal in 7. It was off by a mean 122 K (23% of the absolute temperature; +89 K with its sign) in 11 lowest reported temperatures of growth, most of all on the nitrides, against 79 K for guessing their median. In 11 temperatures of decomposition, many only bounds and none on Cu or Ni, it was off by 264 K (51%; +264 K), or 135 K (26%; +84 K) with graphite, against 66 K. Those figures count as 650 °C the 2 that didn't grow below that, and the 7 that didn't decompose (1 with graphite)."], "members": [{"member": "Ru(Me-amd)2(CO)2", "note": "As the precursor lands, a ligand already lets go of much of its hold on the metal, so its binding includes that, and its first barriers aren't those of the whole molecule. Whether a search finds such a form is partly chance, and can make similar precursors' binding differ by over 2 eV. The precursor's carbon has no sink in the model's main runs, so any that stays shuts the face, and limits the growth by assumption. A lack of deposition by the precursor alone, or a window's upper end, is therefore no sign that it's stable. In the other limit, if its carbon can also become graphite with no barrier, which may be too easy, the precursor alone first goes on depositing at 175 °C in rev-vdW-DF2. Only bare C atoms and chains become graphite, so any other fragments can jam the face, and delay that by over 100 K.", "rev-vdW-DF2": 0.0, "r²SCAN+rVV10": 0.0, "optB88-vdW": 0.0, "RPBE": 0.0}, {"member": "Ru(acac)2(CO)2", "note": "The precursor's carbon has no sink in the model's main runs, so any that stays shuts the face, and limits the growth by assumption. A lack of deposition by the precursor alone, or a window's upper end, is therefore no sign that it's stable. In the other limit, if its carbon can also become graphite with no barrier, which may be too easy, the precursor alone first goes on depositing at 175 °C in rev-vdW-DF2. Only bare C atoms and chains become graphite, so any other fragments can jam the face, and delay that by over 100 K.", "rev-vdW-DF2": 0.0, "r²SCAN+rVV10": 0.0, "optB88-vdW": 0.0, "RPBE": 0.0}, {"member": "Ru(acac)3", "note": "The precursor's carbon has no sink in the model's main runs, so any that stays shuts the face, and limits the growth by assumption. A lack of deposition by the precursor alone, or a window's upper end, is therefore no sign that it's stable. In the other limit, if its carbon can also become graphite with no barrier, which may be too easy, the precursor alone first goes on depositing at 175 °C in rev-vdW-DF2. Only bare C atoms and chains become graphite, so any other fragments can jam the face, and delay that by over 100 K.", "rev-vdW-DF2": 0.0, "r²SCAN+rVV10": 0.0, "optB88-vdW": 0.0, "RPBE": 0.0}, {"member": "Ru(hfac)2(CO)2", "note": "The precursor's carbon has no sink in the model's main runs, so any that stays shuts the face, and limits the growth by assumption. A lack of deposition by the precursor alone, or a window's upper end, is therefore no sign that it's stable. In the other limit, if its carbon can also become graphite with no barrier, which may be too easy, the precursor alone still stops up to 650 °C in rev-vdW-DF2. Other residues, or fragments that don't reach bare C, can still shut the face, so that is no sign of stability either.", "rev-vdW-DF2": 0.0, "r²SCAN+rVV10": 0.0, "optB88-vdW": 0.0, "RPBE": 0.0}, {"member": "RuCl4", "note": "With shared crowding, 75 K. The model keeps such atoms on top, for another dose to remove, so a real film may be less pure, or that solid. RuCl3 (which is assumed to be as volatile as RuI3) leaves as fast as its vapour pressure in the model allows at 400 to 575 °C in rev-vdW-DF2; 350 to 600 °C in r²SCAN+rVV10; 425 to 625 °C in optB88-vdW. That rate is an upper bound, and the pressure can be several powers of ten off, so any etching, onset or end of growth there is unsure. Each functional takes free RuCl4 at its own lowest spin, with 0 unpaired electrons in rev-vdW-DF2, but 4 in r²SCAN+rVV10. On the face they all began from rev-vdW-DF2's spin, so one that favours another may bind it too weakly, by up to several tenths of an eV.", "r²SCAN+rVV10": 175.0, "RPBE": 375.0}, {"member": "RuF5", "note": "The model keeps such atoms on top, for another dose to remove, so a real film may be less pure, or that solid. That rate is an upper bound, and the pressure can be several powers of ten off, so any etching, onset or end of growth there is unsure."}, {"member": "RuOF4", "note": "That rate is an upper bound, and the pressure can be several powers of ten off, so any etching, onset or end of growth there is unsure. At 350 °C in rev-vdW-DF2; 150 °C in optB88-vdW the cycles don't settle, but swing, and their mean is given. Such swings need the model's uniform layer, and may not be real.", "rev-vdW-DF2": 0.0, "r²SCAN+rVV10": 0.0, "optB88-vdW": 0.0, "RPBE": 100.0}, {"member": "[RuCl2(CO)3]2", "note": "The precursor's carbon has no sink in the model's main runs, so any that stays shuts the face, and limits the growth by assumption. A lack of deposition by the precursor alone, or a window's upper end, is therefore no sign that it's stable. In the other limit, if its carbon can also become graphite with no barrier, which may be too easy, the precursor alone first goes on depositing at 300 °C in rev-vdW-DF2. Only bare C atoms and chains become graphite, so any other fragments can jam the face, and delay that by over 100 K. RuCl3 (which is assumed to be as volatile as RuI3) leaves as fast as its vapour pressure in the model allows at 425 to 475 °C in rev-vdW-DF2; 375 to 550 °C in r²SCAN+rVV10; 425 to 525 °C in optB88-vdW. That rate is an upper bound, and the pressure can be several powers of ten off, so any etching, onset or end of growth there is unsure. At 125 to 325 °C in rev-vdW-DF2; 175 to 375 °C in r²SCAN+rVV10; 125 to 325 °C in optB88-vdW; 75 to 375 °C in RPBE growth counts as unlimited only because it's over 30 atoms a nm². It may be saturated, since one layer of Si or B can reduce about 40.", "rev-vdW-DF2": 0.0, "r²SCAN+rVV10": 25.0, "optB88-vdW": 25.0, "RPBE": 0.0}]}]}